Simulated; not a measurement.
{"material": "Pca2₁ PtGeSe(010) on P4/nmm BaZrN₂(001)", "family": "junctions of semiconductors and insulators", "design": {"substrate": "BaZrN2", "film": "PtGeSe", "fit": 1}, "method": "One abrupt interface between two stoichiometric slabs in vacuum, at 0 K, with the film strained to the substrate. Each crystal was relaxed beforehand in r²SCAN+rVV10 in VASP. The learned potential PET-MAD ranked its faces and endings, and with D3 chose the arrangement, and but for a ferromagnet set the film's thinning and inner displacements and each slab's far face, which DFT holds as they are. r²SCAN+rVV10 in our DFT code (PAW, 480 eV, dipole correction) relaxed up to 6 Å on each side of the interface, and the same atoms of each slab alone, for up to three pairs of endings. The values are those of the pair with the highest work of separation less what its two cuts cost in the potential. Band edges are those of the unstrained bulk crystals in HSE06, plus any spin–orbit shift from r²SCAN in VASP, lined up by the atoms' potentials in each slab's middle, and followed to the interface along any field there.", "check_against_measurements": {"summary": "The valence offsets were compared with published measurements on 103 pairs, whatever face was measured, and the conduction offsets on 40, many of them derived from measured gaps. They were 0.91 and 0.93 eV off (root mean square). Half of the valence offsets were within 0.38 eV, but 19 missed by over 1 eV, and the worst by 3.9 eV. Sorted afterwards, those with a face that is said to be made neutral by a partly filled plane, or with a warning of a field, did no better than predicting no change, and those with a gap of over 6 eV were about 1.2 eV off. The work and the dipole are unchecked. About a fifth of the library was added after this comparison: most of its magnets, ordered alloys and semimetals, every crystal of over 24 atoms, and those with Pr, Nd or a noble gas.", "properties": {"valence offset": {"bar": "missed, with a mean error in a change of 0.92 eV, against a bar of 0.35 and 1.76 for predicting no change", "least_change_taken_as_resolved": "0.95 eV"}, "conduction offset": {"bar": "missed, with a mean error in a change of 0.70 eV, against a bar of 0.35 and 1.42 for predicting no change", "least_change_taken_as_resolved": "0.95 eV"}}}, "warnings": ["Nothing tests whether the two crystals would react, or whether this interface could be grown. Other faces, endings or oxygen contents can give very different values."], "caution": "Some of these results are doubtful; see the notes after them.", "substrate": {"formula": "BaZrN2", "space_group": "P4/nmm", "lattice_lengths_A": [4.163, 4.163, 8.362], "face": "(001)", "cells_in_the_ending": 1, "outer_planes_before_relaxing": "BaN, Zr at 2.2 Å, N₂ at 2.9 Å", "hse06_gap_eV": 1.98, "spin_orbit_coupling_included": true, "bare_ionisation_energy_eV": 2.72, "bare_electron_affinity_eV": 0.74}, "film": {"formula": "PtGeSe", "space_group": "Pca2_1", "lattice_lengths_A": [6.037, 6.093, 6.01], "face": "(010)", "cells_in_the_ending": 1, "outer_planes_before_relaxing": "Se₂, Pt₂ at 0.8 Å, Ge₂ at 1.5 Å, Ge₂ at 3.0 Å", "hse06_gap_eV": 0.9, "spin_orbit_coupling_included": true, "bare_ionisation_energy_eV": 5.88, "bare_electron_affinity_eV": 4.99}, "fit": "1 cell of PtGeSe(010) on 2 of BaZrN₂(001), with [100] along [110], in 34.7 Å² and 96 atoms; the film is strained by −2.1% and −2.5% in the plane and +1.6% along its normal", "values": {"valence_offset_eV": -0.52, "conduction_offset_eV": -1.61, "work_of_separation_J_per_m2": 0.67, "shortest_distance_across_A": 3.37, "interface_dipole_eV": 2.64, "alignment": "staggered (type II), with the lower conduction edge in PtGeSe and the higher valence edge in BaZrN₂"}, "standard_errors": {"valence_offset_eV": 0.2, "conduction_offset_eV": 0.2}, "definitions": {"valence_offset_eV": "The film's valence edge less the substrate's.", "conduction_offset_eV": "The film's conduction edge less the substrate's.", "work_of_separation_J_per_m2": "The energy to part the interface into two relaxed slabs, with the film still strained.", "shortest_distance_across_A": "The shortest distance between an atom of the substrate and one of the film.", "interface_dipole_eV": "How far joining raises the film's levels against the substrate's, from where a common vacuum level puts them.", "standard_errors": "Rough allowances for tied endings, a field in a slab or charge in r²SCAN's bands. They aren't statistical, and leave out the method's own error."}, "search": ["the learned potential PET-MAD, with D3's dispersion, relaxed 32 placings, and has a work of separation of 1.12 J/m² for this one", "BaZrN₂ ends, before relaxing and in one cell of its face, in BaN, Zr at 2.2 Å, N₂ at 2.9 Å", "PtGeSe ends, before relaxing and in one cell of its face, in Se₂, Pt₂ at 0.8 Å, Ge₂ at 1.5 Å, Ge₂ at 3.0 Å"], "other_endings": [], "bonding": "shortest distance across 3.37 Å (Se–Ba, the film's atom first); contacts within 1.17 times their covalent radii and 0.7 Å of both atoms' shortest: Se–Ba 11.5 per nm² at 3.37–3.72 Å, Pt–Ba 2.9 per nm² at 4.06 Å", "structure": {"cell_A": [[4.163, 4.163, 0.0], [-4.163, 4.163, 0.0], [0.0, 0.0, 64.0]], "symbols": "Ba N Zr N N Zr N Ba Ba N Zr N N Zr N Ba Ba N Zr N N Zr N Ba Ba N Zr N N Zr N Ba Ba N Zr N N Zr N Ba Ba N Zr N N Zr N Ba Se Se Pt Pt Ge Ge Ge Ge Pt Pt Se Se Se Se Pt Pt Ge Ge Ge Ge Pt Pt Se Se Se Se Pt Pt Ge Ge Ge Ge Pt Pt Se Se Se Se Pt Pt Ge Ge Ge Ge Pt Pt Se Se", "substrate_atoms": 48, "positions_from_the_learned_potential_A": [[0.01, 2.08, 7.5], [-2.09, 4.16, 7.85], [-2.08, 4.16, 9.83], [0.0, 8.32, 10.56], [-2.08, 6.24, 10.56], [-0.0, 2.08, 11.28], [0.0, 2.08, 13.27], [-2.08, 4.16, 13.46], [0.0, 2.08, 16.0], [-2.08, 4.16, 16.18], [-2.08, 4.16, 18.18], [0.0, 0.0, 18.91], [2.08, 2.08, 18.91], [0.0, 2.08, 19.64], [0.0, 2.08, 21.64], [-2.08, 4.16, 21.82], [0.0, 2.08, 24.36], [-2.08, 4.16, 24.55], [-2.08, 4.17, 26.55], [-0.0, 0.01, 27.19], [2.08, 2.09, 27.22], [-0.0, 2.08, 28.0], [0.06, 2.02, 29.93], [-2.3, 4.17, 30.67], [0.01, 6.24, 7.5], [2.08, 4.16, 7.85], [2.08, 4.16, 9.83], [0.0, 4.16, 10.56], [2.08, 6.24, 10.56], [-0.0, 6.24, 11.28], [0.0, 6.24, 13.27], [2.08, 4.16, 13.46], [0.0, 6.24, 16.0], [2.08, 4.16, 16.18], [2.08, 4.16, 18.18], [0.0, 4.16, 18.91], [2.08, 6.24, 18.91], [0.0, 6.24, 19.64], [0.0, 6.24, 21.64], [2.08, 4.16, 21.82], [0.0, 6.24, 24.36], [2.08, 4.16, 24.55], [2.08, 4.17, 26.55], [0.01, 4.16, 27.25], [-2.08, 2.08, 27.21], [0.0, 6.26, 27.99], [0.09, 6.33, 29.91], [1.94, 4.19, 30.4], [1.44, 1.44, 56.5], [-1.82, 2.34, 56.5], [-0.69, 4.45, 55.56], [3.49, 4.47, 55.56], [1.4, 3.33, 54.97], [0.45, 6.55, 54.97], [-1.66, 4.46, 53.36], [-0.68, 1.27, 53.36], [1.4, 2.33, 52.67], [1.45, 6.54, 52.67], [0.29, 4.45, 51.88], [-0.67, 7.65, 51.89], [-2.73, 5.57, 50.23], [-1.79, 2.35, 50.23], [-0.61, 4.45, 49.44], [3.5, 4.38, 49.44], [1.42, 3.32, 48.71], [0.46, 6.51, 48.71], [-1.63, 4.43, 47.2], [-0.66, 1.24, 47.21], [1.41, 2.3, 46.48], [1.47, 6.53, 46.48], [0.29, 4.43, 45.69], [-0.65, 7.65, 45.69], [-2.73, 5.57, 44.03], [-1.79, 2.35, 44.04], [-0.61, 4.45, 43.25], [3.5, 4.38, 43.25], [1.42, 3.32, 42.52], [0.46, 6.51, 42.52], [-1.63, 4.43, 41.01], [-0.66, 1.24, 41.02], [1.41, 2.3, 40.28], [1.47, 6.53, 40.29], [0.29, 4.43, 39.5], [-0.65, 7.65, 39.5], [-2.74, 5.56, 37.85], [-1.79, 2.35, 37.85], [-0.63, 4.45, 37.06], [3.49, 4.41, 37.05], [1.41, 3.34, 36.38], [0.43, 6.53, 36.38], [-1.66, 4.44, 34.78], [-0.67, 1.25, 34.77], [1.42, 2.35, 34.16], [1.42, 6.51, 34.15], [0.26, 4.4, 33.26], [-0.62, 7.67, 33.25]], "relaxed_positions_A": [[0.01, 2.08, 7.5], [-2.09, 4.16, 7.85], [-2.08, 4.16, 9.83], [0.0, 8.32, 10.56], [-2.08, 6.24, 10.56], [0.0, 2.08, 11.28], [0.0, 2.08, 13.27], [-2.08, 4.16, 13.46], [0.0, 2.08, 16.0], [-2.08, 4.16, 16.18], [-2.08, 4.16, 18.18], [0.0, 0.0, 18.91], [2.08, 2.08, 18.91], [0.0, 2.08, 19.64], [0.0, 2.08, 21.64], [-2.08, 4.16, 21.82], [0.0, 2.08, 24.36], [-2.08, 4.16, 24.55], [-2.08, 4.16, 26.55], [0.01, 0.0, 27.23], [2.08, 2.08, 27.25], [0.0, 2.07, 28.01], [0.07, 2.02, 29.98], [-2.27, 4.16, 30.57], [0.01, 6.24, 7.5], [2.08, 4.16, 7.85], [2.08, 4.16, 9.83], [0.0, 4.16, 10.56], [2.08, 6.24, 10.56], [0.0, 6.24, 11.28], [0.0, 6.24, 13.27], [2.08, 4.16, 13.46], [0.0, 6.24, 16.0], [2.08, 4.16, 16.18], [2.08, 4.16, 18.18], [0.0, 4.16, 18.91], [2.08, 6.24, 18.91], [0.0, 6.24, 19.64], [0.0, 6.24, 21.64], [2.08, 4.16, 21.82], [0.0, 6.24, 24.36], [2.08, 4.16, 24.55], [2.08, 4.16, 26.54], [0.01, 4.16, 27.26], [-2.07, 2.08, 27.24], [0.0, 6.25, 28.0], [0.09, 6.29, 29.96], [1.96, 4.17, 30.35], [1.41, 1.46, 56.52], [-1.85, 2.36, 56.52], [-0.72, 4.47, 55.57], [3.47, 4.49, 55.58], [1.37, 3.35, 54.99], [0.43, 6.57, 54.99], [-1.68, 4.48, 53.38], [-0.71, 1.29, 53.38], [1.37, 2.35, 52.69], [1.42, 6.56, 52.69], [0.27, 4.47, 51.9], [-0.69, 7.67, 51.91], [-2.76, 5.59, 50.25], [-1.81, 2.37, 50.25], [-0.64, 4.47, 49.46], [3.47, 4.4, 49.46], [1.4, 3.34, 48.73], [0.43, 6.53, 48.73], [-1.65, 4.45, 47.22], [-0.69, 1.26, 47.23], [1.38, 2.32, 46.5], [1.44, 6.55, 46.5], [0.27, 4.45, 45.71], [-0.68, 7.67, 45.71], [-2.76, 5.59, 44.05], [-1.81, 2.37, 44.05], [-0.64, 4.47, 43.27], [3.47, 4.4, 43.27], [1.4, 3.34, 42.54], [0.43, 6.53, 42.54], [-1.65, 4.45, 41.03], [-0.69, 1.26, 41.04], [1.38, 2.32, 40.3], [1.44, 6.55, 40.3], [0.27, 4.45, 39.52], [-0.68, 7.67, 39.52], [-2.76, 5.58, 37.87], [-1.81, 2.37, 37.87], [-0.65, 4.46, 37.07], [3.47, 4.42, 37.07], [1.39, 3.37, 36.39], [0.4, 6.54, 36.4], [-1.65, 4.45, 34.81], [-0.69, 1.24, 34.79], [1.4, 2.36, 34.18], [1.41, 6.51, 34.18], [0.26, 4.4, 33.26], [-0.62, 7.67, 33.25]], "largest_force_eV_per_A": 0.034}, "notes_on_the_results": {"warnings": ["In r²SCAN's narrower gaps the two crystals' bands overlap, so charge that passes between them may make the offsets too small."]}, "run_times": ["structure search with the learned potential PET-MAD and D3 (96 atoms): 126 s on 16 vCPUs (AMD EPYC).", "r²SCAN+rVV10 potentials and edges of a bulk crystal in our DFT code, 2 runs (8 to 12 atoms): 4 to 9 s each on 16 vCPUs (AMD EPYC).", "HSE06 band edges of a bulk crystal in our DFT code, 2 runs (8 to 12 atoms): 22 to 23 s each on 16 vCPUs (AMD EPYC).", "r²SCAN+rVV10 relaxation of a slab in our DFT code, 3 runs (48 to 96 atoms): 57 to 707 s each on 16 vCPUs (AMD EPYC, Intel Xeon).", "r²SCAN+rVV10 single point of a slab in our DFT code, 3 runs (48 to 96 atoms): 20 to 241 s each on 16 vCPUs (AMD EPYC, Intel Xeon)."]}